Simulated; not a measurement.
{"formula": "SrY2Ga2", "space_group": "P4/mbm", "property": "magnetic ground state among collinear orders", "method": {"name": "r²SCAN", "program": "dft", "known_error": "On metals with no moment on V to Ni or in an f shell in our tests, it told rightly whether a magnet has a net moment or is an antiferromagnet in 4 of 7, gave moments to 7 of 18 that have no magnetic order, and made weak magnets' moments several times too large. Its competing phases and elements may have used any of our builds. Put on one zero, their energies agreed within 0.13 meV per atom in nine of ten, but about one magnetic run in fifty ended in another state."}, "notes": ["The moments are spins alone, and a site's is that within a sphere whose radius is about 0.4 of its atom's shortest bond.", "r²SCAN can give a metal moments that are too large, or that the real one lacks, and can choose the wrong order."], "caution": "Some of these results are doubtful; see the notes after them.", "values": {"magnetic_order": "antiferromagnetic", "kind_of_order_is_decided_in_this_method": true, "net_moment_μB_per_formula_unit": 0.0, "site_moments_μB": {"Y": [0.15, -0.15]}, "list_of_orders": [{"order": "the ground state's order (spins opposed in all of the Y–Y pairs at 4.10 Å and all at 5.92 Å)", "energy_meV_per_magnetic_atom": -15.5}, {"order": "parallel spins (0.1 μB on Y)", "energy_meV_per_magnetic_atom": 0}, {"order": "spins opposed in all of the Y–Y pairs at 4.10 Å (0.2 μB on only half of the Y)", "energy_meV_per_magnetic_atom": 9.3}, {"order": "no moments", "energy_meV_per_magnetic_atom": 26}]}, "structure": {"cell": {"a": 8.184, "c": 4.059}, "sites": [["Y", "4g", 0.1728, 0.6728, 0], ["Sr", "2b", 0, 0, 0.5], ["Ga", "4h", 0.3837, 0.8837, 0.5]], "relaxed_in": "r²SCAN", "starting_structure": "a guess, made by putting other elements into a known structure and scaling its cell"}, "ground_state": {"method": "r²SCAN", "program": "dft", "energy_above_hull_meV_per_atom": 172}, "notes_on_the_results": {"notes": ["By their coarse meshes of k-points, the list's energies can be several meV off.", "Spins are parallel out to 4.00 Å, and opposed in all of the Y–Y pairs at 4.06 Å and in none at 4.28 Å. The spins form alternating (001) layers, 4.1 Å apart.", "This is the lowest state found from 12 collinear starts. The list's distances and energies, per Y, are from rougher runs with fewer k-points, on the structure relaxed from parallel spins. With the two compared states relaxed and with the full k-points, this state lies 16.3 meV per Y below parallel spins."]}}